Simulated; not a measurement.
{"property": "nucleation of a metal on a surface: a small cluster, flat against heaped", "metal": "Ir", "atoms": 4, "substrate": "fluorinated α-Al₂O₃(0001), with 15.3 bridging F per nm²", "series": ["Ir clusters on fluorinated α-Al₂O₃(0001), with 15.3 bridging F per nm², by the number of atoms", "Clusters of 4 atoms on fluorinated α-Al₂O₃(0001), with 15.3 bridging F per nm², by the metal", "Clusters of 4 Ir atoms, by the substrate"], "slab": "The slab was cut from the bulk crystal, with 4 Al–O₃–Al layers, of which the lowest is held. Each outer Al and its three O were replaced by three F. Its back has the same ending, which is held too. Its cell has 126 atoms.", "method": "Plane-wave PAW DFT, with a dipole correction, a 2×2 k-mesh and 0.03 eV of Gaussian smearing, from which the energies are extrapolated to none. r²SCAN+rVV10 (cutoff 570 eV) chose the structures. PBEsol (510 eV) and rev-vdW-DF2 (510 eV) relaxed those again wherever they give a value, with no wider search. All are on r²SCAN+rVV10's lattice. HSE06+D3(BJ) (510 eV) gives single points on r²SCAN+rVV10's structures. In the DFT code each final energy had a search for lower electronic states with collinear spins, which doesn't try every magnetic order. There is no spin–orbit, zero-point or thermal term, and no vibrations were calculated. The free atom is in each method's lowest state, which needn't be the real atom's.", "search": "The learned potentials PET-MAD-S v1.6.0 and PET-OMat-S v1.0.0 (with D3) and a third one relaxed 470 random, grown and altered starts, and any that split or came within 4.3 Å of its periodic image was dropped. r²SCAN+rVV10 at 450 eV on a 1×1 k-mesh shifted off Γ began to relax 19 of their low structures, and went on with 8, of which 3 had the full settings. A potential also chose some of the relaxations' steps, but every structure here ends on DFT's own forces (at most 0.06 eV/Å, or 0.08 in the other relaxed methods).", "definitions": "A cluster is heaped if an atom sits on top of others, or stands over 1.2 Å above one and clearly further from the slab, so an upright one counts. Any other is called flat, and can be tilted, puckered or even three-dimensional. Either may be a saddle. One under which a bond of the slab has parted counts apart, as reacted. Reactions, alloying and defects weren't searched for. But for their difference, the energies are of the lower of flat and heaped, and a positive binding is a gain.", "known_errors": "This method missed our own marks against measurements. In r²SCAN+rVV10, dimers' binding on metals had a median error of 47% (0.09 eV; always guessing the measured median gives 34%), too strong in 6 of 14, with the right sign in 10 of 11 changes over 0.1 eV. Lone atoms' binding, nearly all on metals, had a median error of 26% (0.53 eV; always guessing the measured median gives 15%), too strong in 21 of 26, with the right sign in 48 of 62 changes over 0.1 eV. Whether the flat cluster of six is the lower gave the observed wetting in 50 of 59 pairs, and wrongly said 'wets' in 9 and 'does not wet' in 0, while guessing that metals alone are wetted gets 50. No nitride, silica or passivated face was among these. A search of twice the effort from another seed, on 25 random pairs of this sort, ended over 0.1 eV lower for 8 of 129 structures and as much higher for 1 (by at most 1.2 eV, or 11% of that one's binding against free atoms). It found 6 forms that the first hadn't, and missed 3. With a denser mesh (and a metal one layer thicker) or a wider sheet, the binding per atom of 12 clusters of four against free atoms moved by at most 0.09 eV (2%). Heaped less flat moved by at most 0.11 eV (10% of its mean size), but for one case whose new search missed the lowest heap, by 2.0 eV.", "doubts": ["Some of these results are doubtful; see the notes after them."], "energies_eV": {"heaped less flat, for the whole cluster (positive if flat is lower)": {"r²SCAN+rVV10": 0.05, "PBEsol": -0.17, "rev-vdW-DF2": -0.06, "HSE06+D3(BJ)": 0.03}, "binding per atom, against lone adatoms": {"r²SCAN+rVV10": 3.25, "PBEsol": 4.08, "rev-vdW-DF2": 3.61, "HSE06+D3(BJ)": 2.7}, "binding of the last atom, against a lone adatom": {"r²SCAN+rVV10": 5.09, "PBEsol": 6.15, "rev-vdW-DF2": 5.53}, "energy per atom over the bulk metal": {"r²SCAN+rVV10": 4.06, "PBEsol": 4.25, "rev-vdW-DF2": 3.93}, "binding per atom, against free atoms": {"r²SCAN+rVV10": 3.51, "PBEsol": 4.13, "rev-vdW-DF2": 3.78, "HSE06+D3(BJ)": 3.05}, "binding against two clusters, of 2 and 2 atoms": {"r²SCAN+rVV10": 4.89, "PBEsol": 5.34, "rev-vdW-DF2": 4.76, "HSE06+D3(BJ)": 4.27}}, "agreement_on_the_sign": {"heaped less flat, for the whole cluster (positive if flat is lower)": "too close to tell, as a value is within 0.05 eV of zero", "binding per atom, against lone adatoms": "all 4 methods agree"}, "structures_in_r²SCAN+rVV10": {"surface_cell_ang": [[12.58, 0.0], [-6.29, 10.89]], "flat": {"shape": "planar", "raised_atoms": 0, "distances_between_neighbours_ang": [2.31, 2.31, 2.31, 2.31, 3.27, 3.27], "each_atom's_nearest_in_the_slab_ang": ["F 3.31", "F 3.53", "F 3.36", "F 3.58"], "heights_over_the_clean_slab's_highest_atom_but_H_ang": [3.15, 3.11, 3.2, 3.23], "largest_move_of_a_slab_atom_but_H_ang": 0.03, "bader_charge_e": 0.08, "atoms'_Hirshfeld_moments_muB": [2.0, 2.0, 2.0, 2.0], "moment_of_the_cell_muB": 8.0, "highest_filled_and_lowest_empty_level_on_the_mesh_from_the_vacuum_eV": [-5.41, -4.87], "binding_within_the_cluster_lifted_off_and_frozen_eV": 13.55, "binding_of_that_frozen_cluster_to_the_slab_eV": 0.51, "distance_to_its_periodic_image_ang": 9.4, "atoms_from_its_middle_ang": ["Ir -1.57 -0.46 -0.02", "Ir 0.46 -1.57 -0.06", "Ir 1.57 0.46 0.03", "Ir -0.46 1.57 0.05"], "nearest_slab_atoms_ang": ["F -2.52 -0.71 -3.18", "F 2.53 0.36 -3.18", "F 1.98 -2.27 -3.17", "F 0.04 0.12 -3.19", "F -1.96 1.91 -3.17", "F -1.07 -2.76 -3.17", "F 1.08 2.40 -3.17"]}, "heaped": {"shape": "planar", "raised_atoms": 2, "distances_between_neighbours_ang": [2.28, 2.29, 2.35, 2.38, 3.29, 3.29], "each_atom's_nearest_in_the_slab_ang": ["F 2.50", "F 4.77", "F 2.53", "F 4.80"], "heights_over_the_clean_slab's_highest_atom_but_H_ang": [2.46, 4.74, 2.51, 4.78], "largest_move_of_a_slab_atom_but_H_ang": 0.03, "bader_charge_e": 0.03, "atoms'_Hirshfeld_moments_muB": [1.4, 1.5, 1.5, 1.5], "moment_of_the_cell_muB": 6.0, "highest_filled_and_lowest_empty_level_on_the_mesh_from_the_vacuum_eV": [-4.44, -3.84], "binding_within_the_cluster_lifted_off_and_frozen_eV": 13.48, "binding_of_that_frozen_cluster_to_the_slab_eV": 0.53, "distance_to_its_periodic_image_ang": 10.2, "atoms_from_its_middle_ang": ["Ir 0.43 1.09 -1.16", "Ir 0.63 1.02 1.12", "Ir -0.64 -1.03 -1.11", "Ir -0.42 -1.08 1.16"], "nearest_slab_atoms_ang": ["F 0.20 1.51 -3.61", "F -0.89 -1.35 -3.61"]}}, "states_in_HSE06+D3(BJ)": {"flat": {"moment_of_the_cell_muB": 8.0, "highest_filled_and_lowest_empty_level_on_the_mesh_from_the_vacuum_eV": [-5.42, -4.43]}, "heaped": {"moment_of_the_cell_muB": 6.0, "highest_filled_and_lowest_empty_level_on_the_mesh_from_the_vacuum_eV": [-4.88, -3.45]}, "clean slab": {"band_edges_from_the_vacuum_on_a_3x3_mesh_through_Gamma_eV": [-10.19, -1.5]}, "D3's_part_of_heaped_less_flat_which_can_jump_with_coordination_eV": 0.15}, "lone_adatom": {"binding_against_the_free_atom_eV": {"r²SCAN+rVV10": 0.26, "PBEsol": 0.05, "rev-vdW-DF2": 0.17, "HSE06+D3(BJ)": 0.35}, "in_r²SCAN+rVV10": {"each_atom's_nearest_in_the_slab_ang": ["F 3.01, F 3.01, F 3.02"], "heights_over_the_clean_slab's_highest_atom_but_H_ang": [2.43], "largest_move_of_a_slab_atom_but_H_ang": 0.01, "bader_charge_e": 0.04, "atoms'_Hirshfeld_moments_muB": [2.9], "moment_of_the_cell_muB": 3.0, "highest_filled_and_lowest_empty_level_on_the_mesh_from_the_vacuum_eV": [-5.2, -4.14]}}, "free_atom's_unpaired_electrons": {"r²SCAN+rVV10": 3.0, "PBEsol": 3.0, "rev-vdW-DF2": 3.0, "HSE06+D3(BJ)": 3.0}, "bulk_metal_cohesive_energy_eV": {"r²SCAN+rVV10": 7.58, "PBEsol": 8.38, "rev-vdW-DF2": 7.71}, "clean_slab_in_r²SCAN+rVV10": {"band_edges_from_the_vacuum_on_a_3x3_mesh_through_Gamma_eV": [-9.32, -1.61]}, "other_runs": "Those of the lone adatom, the clean slab and the other references are in this pair's record of two atoms, and each smaller cluster's in its own.", "notes_on_the_results": {"doubts": ["The program questioned the state or energy of the flat cluster in PBEsol (saddle_point)."]}, "run_times": ["relaxations with a learned potential, and not DFT, 5 runs (130 atoms): 1 to 27 s each on one shared H100.", "search for a cluster's structures on the learned potential PET-MAD-S v1.6.0 (130 atoms): 1,360 s on 8 vCPUs (AMD EPYC).", "search for a cluster's structures on the learned potential PET-OMat-S v1.0.0 (130 atoms): 930 s on 8 vCPUs (AMD EPYC).", "r²SCAN+rVV10 points of a first look at a cluster, in the DFT code, 8 runs (130 atoms): 272 to 646 s each on 8 vCPUs (AMD EPYC 9755).", "r²SCAN+rVV10 points of a first look at a cluster (first steps chosen on PET-MAD-S v1.6.0, corrected to them), in the DFT code, 5 runs (130 atoms): 277 to 747 s each on 8 vCPUs (AMD EPYC 9755).", "r²SCAN+rVV10 points of a first look at a cluster (first steps chosen on PET-OMat-S v1.0.0, corrected to them), in the DFT code, 6 runs (130 atoms): 358 to 755 s each on 8 vCPUs (AMD EPYC 9755).", "r²SCAN+rVV10 points that relax a cluster (first steps chosen on PET-MAD-S v1.6.0, corrected to them), in the DFT code, 3 runs (130 atoms): 168 to 465 s each on 8 vCPUs (AMD EPYC 9755).", "r²SCAN+rVV10 points that relax a cluster, in the DFT code, 5 runs (130 atoms): 211 to 497 s each on 8 vCPUs (AMD EPYC 9755, Intel Xeon).", "r²SCAN+rVV10 points that relax a cluster, with the search for lower states (first steps chosen on PET-MAD-S v1.6.0, corrected to them), in the DFT code, 2 runs (130 atoms): 1,579 to 2,149 s each on 16 vCPUs (AMD EPYC, Intel Xeon).", "r²SCAN+rVV10 points that relax a cluster, with the search for lower states, in the DFT code (130 atoms): 1,642 s on 16 vCPUs (AMD EPYC).", "PBEsol points that relax a cluster, with the search for lower states (first steps chosen on PET-MAD-S v1.6.0, corrected to them), in the DFT code (130 atoms): 2,104 s on 16 vCPUs (Intel Xeon 6975P-C).", "rev-vdW-DF2 points that relax a cluster, with the search for lower states (first steps chosen on PET-MAD-S v1.6.0, corrected to them), in the DFT code (130 atoms): 2,149 s on 16 vCPUs (AMD EPYC).", "HSE06+D3(BJ) single point of a cluster on its slab, with the search for lower states, in the DFT code, 2 runs (130 atoms): 5,652 to 11,222 s each on 32 vCPUs (AMD EPYC 9755, Intel Xeon).", "r²SCAN+rVV10 single points of a cluster lifted off its slab, with the search for lower states, in the DFT code, 2 runs (4 atoms): 255 to 500 s each on 8 vCPUs (AMD EPYC 9755).", "PBEsol points that relax a cluster, with the search for lower states, in the DFT code (130 atoms): 429 s on 16 vCPUs (AMD EPYC).", "rev-vdW-DF2 points that relax a cluster, with the search for lower states, in the DFT code (130 atoms): 488 s on 16 vCPUs (AMD EPYC)."]}